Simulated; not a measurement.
{"material": "P-4m2 InGaAs₂(112) [zincblende (110)] on F-43m BAs(110)", "family": "junctions of semiconductors and insulators", "design": {"substrate": "BAs", "film": "InGaAs2", "fit": 1}, "method": "One abrupt interface between two stoichiometric slabs in vacuum, at 0 K, with the film strained to the substrate. Indices are on the axes of each space group's standard setting. Each crystal was relaxed beforehand in r²SCAN+rVV10 in VASP. The learned potential PET-MAD ranked its faces and endings, and with D3 chose the arrangement, and but for magnetic metals and some other magnets set the film's thinning and inner displacements and each slab's far face, which DFT holds as they are. r²SCAN+rVV10 in our DFT code (PAW, 480 eV, dipole correction) relaxed up to 6 Å on each side of the interface, and the same atoms of each slab alone, for up to three pairs of endings. The values are those of the pair with the highest work of separation less the cost of its two cuts, which is the potential's less what the bare slabs gain in DFT. Band edges are those of the unstrained bulk crystals in HSE06, plus any spin–orbit shift from r²SCAN in VASP, lined up by the atoms' potentials in each slab's middle, and followed to the interface along any field there.", "check_against_measurements": {"summary": "The valence offsets were compared with published measurements on 103 pairs, whatever face was measured, and the conduction offsets on 40, many of them derived from measured gaps. They were 0.91 and 0.93 eV off (root mean square). Half of the valence offsets were within 0.38 eV, but 19 missed by over 1 eV, and the worst by 3.9 eV. Sorted afterwards, those with a face that is said to be made neutral by a partly filled plane, or with a warning of a field, did no better than predicting no change, and those with a gap of over 6 eV were about 1.2 eV off. The work and the dipole are unchecked. About a fifth of the library was added after this comparison: most of its magnets, ordered alloys and semimetals, every crystal of over 24 atoms, and those with Pr, Nd or a noble gas.", "properties": {"valence offset": {"bar": "missed, with a mean error in a change of 0.92 eV, against a bar of 0.35 and 1.76 for predicting no change", "least_change_taken_as_resolved": "0.95 eV"}, "conduction offset": {"bar": "missed, with a mean error in a change of 0.70 eV, against a bar of 0.35 and 1.42 for predicting no change", "least_change_taken_as_resolved": "0.95 eV"}}}, "known_limit": "Our DFT code often warns that a k-mesh, which is shifted off Γ, lacks the crystal's symmetry. For 107 bulk crystals with that warning, the HSE06 gaps were within 0.1 eV of VASP's. Its effect on the slabs is untested.", "warnings": ["InGaAs₂ is a small ordered cell, which stands for a crystal whose mixed atoms are usually disordered. Its gap and band edges may differ from a random one's by a few tenths of an eV.", "Nothing tests how far the two crystals would react in time, or whether this interface could be grown. Other faces, endings or oxygen contents can give very different values."], "substrate": {"formula": "BAs", "space_group": "F-43m", "lattice_lengths_A": [4.78, 4.78, 4.78], "face": "(110)", "cells_in_the_ending": 1, "outer_planes_before_relaxing": "BAs, BAs at 1.7 Å", "on_the_relaxed_bare_face": "each element's outermost atom lies at a depth of 0.0 Å for As and 0.5 Å for B", "hse06_gap_eV": 1.75, "r2scan_rvv10_gap_without_spin_orbit_coupling_eV": 1.34, "spin_orbit_coupling_included": true, "bare_ionisation_energy_eV": 5.45, "bare_electron_affinity_eV": 3.69}, "film": {"formula": "InGaAs2", "space_group": "P-4m2", "lattice_lengths_A": [4.129, 4.129, 5.929], "face": "(112)", "cells_in_the_ending": 1, "outer_planes_before_relaxing": "InGaAs₂, InGaAs₂ at 2.2 Å", "on_the_relaxed_bare_face": "each element's outermost atom lies at a depth of 0.0 Å for As, 0.7 Å for In and 0.8 Å for Ga", "note": "The lattice lengths are the unstrained crystal's, and the bare levels the strained film's.", "hse06_gap_eV": 0.56, "r2scan_rvv10_gap_without_spin_orbit_coupling_eV": 0.33, "spin_orbit_coupling_included": true, "bare_ionisation_energy_eV": 5.04, "bare_electron_affinity_eV": 4.48}, "fit": "1 cell of InGaAs₂(112) on 3 of BAs(110), with [1-10] along [1-1-2], in 48.5 Å² and 128 atoms; the film is strained by +0.3% and −0.5% in the plane and +0.1% along its normal", "values": {"valence_offset_eV": 0.17, "conduction_offset_eV": -1.03, "work_of_separation_J_per_m2": 1.09, "shortest_distance_across_A": 2.09, "interface_dipole_eV": -0.24, "alignment": "straddling (type I), with the lower conduction edge in InGaAs₂ and the higher valence edge in InGaAs₂"}, "standard_errors": {}, "definitions": {"valence_offset_eV": "The film's valence edge less the substrate's.", "conduction_offset_eV": "The film's conduction edge less the substrate's.", "work_of_separation_J_per_m2": "The energy to part the interface into two relaxed slabs, with the film still strained.", "shortest_distance_across_A": "The shortest distance between an atom of the substrate and one of the film.", "interface_dipole_eV": "How far joining raises the film's levels against the substrate's, from where a common vacuum level puts them."}, "search": ["the learned potential PET-MAD, with D3's dispersion, relaxed 32 placings, and has a work of separation of 1.11 J/m² for this one", "BAs ends, before relaxing and in one cell of its face, in BAs, BAs at 1.7 Å", "InGaAs₂ ends, before relaxing and in one cell of its face, in InGaAs₂, InGaAs₂ at 2.2 Å", "InGaAs₂'s indices are on its ordered cell's axes, and its (112) is the (110) face of its parent zincblende"], "other_endings": [], "bonding": "shortest distance across 2.09 Å (As–B, the film's atom first); contacts within 1.17 times their covalent radii and 0.7 Å of both atoms' shortest: As–B 2.1 per nm² at 2.09 Å, In–B 2.1 per nm² at 2.29 Å, Ga–As 2.1 per nm² at 2.40 Å, As–As 2.1 per nm² at 2.56 Å", "structure": {"cell_A": [[3.38, 4.78, 0.0], [-6.761, 4.78, 0.0], [0.0, 0.0, 60.48]], "symbols": "B As B As B As B As B As B As B As B As B As B As B As B As B As B As B As B As B As B As B As B As B As B As B As B As B As B As B As B As B As B As B As B As B As B As B As B As B As B As B As B As B As B As As In Ga As As In Ga As As In Ga As As In Ga As As In Ga As As In Ga As As In Ga As As In Ga As As In Ga As As In Ga As As In Ga As", "substrate_atoms": 84, "positions_from_the_learned_potential_A": [[-1.69, 6.9, 8.17], [-3.38, 5.9, 7.65], [-3.38, 9.56, 9.47], [-5.07, 3.61, 9.49], [-1.69, 7.16, 11.19], [-3.38, 5.97, 11.17], [-3.38, 4.78, 12.87], [-1.69, 8.37, 12.87], [-1.69, 7.17, 14.56], [-3.38, 5.98, 14.56], [-3.38, 4.78, 16.25], [-5.07, 3.59, 16.25], [-1.69, 7.17, 17.94], [-3.38, 5.98, 17.94], [-3.38, 9.56, 19.63], [-5.07, 3.59, 19.63], [-1.69, 7.17, 21.32], [-3.38, 5.98, 21.32], [-3.38, 4.78, 23.01], [-5.07, 3.59, 23.01], [-1.69, 7.17, 24.7], [-3.38, 5.98, 24.7], [-3.39, 4.77, 26.41], [-1.7, 8.36, 26.38], [-1.72, 7.16, 28.05], [-3.38, 5.94, 28.13], [-3.45, 4.68, 29.84], [-1.72, 8.23, 29.84], [-5.07, 6.9, 8.17], [-0.0, 1.12, 7.65], [-0.0, 4.78, 9.47], [1.69, 3.61, 9.49], [-5.07, 7.16, 11.19], [0.0, 1.19, 11.17], [0.0, 0.0, 12.87], [1.69, 3.59, 12.87], [1.69, 2.39, 14.56], [0.0, 1.2, 14.56], [0.0, 0.0, 16.25], [1.69, 3.59, 16.25], [-5.07, 7.17, 17.94], [0.0, 1.2, 17.94], [-0.0, 4.78, 19.63], [1.69, 3.59, 19.63], [1.69, 2.39, 21.32], [0.0, 1.2, 21.32], [0.0, 0.0, 23.01], [1.69, 3.59, 23.01], [-5.07, 7.17, 24.7], [-0.0, 1.2, 24.7], [-6.75, 4.78, 26.36], [1.7, 3.59, 26.38], [-5.04, 7.19, 28.07], [0.04, 1.24, 28.04], [-3.31, 9.35, 29.4], [1.68, 3.73, 29.71], [-1.69, 2.12, 8.17], [-0.0, 5.9, 7.65], [-3.38, 4.78, 9.47], [-1.69, 3.61, 9.49], [-1.69, 2.38, 11.19], [0.0, 5.97, 11.17], [0.0, 4.78, 12.87], [-1.69, 3.59, 12.87], [-1.69, 2.39, 14.56], [0.0, 5.98, 14.56], [0.0, 4.78, 16.25], [-1.69, 3.59, 16.25], [-1.69, 2.39, 17.94], [0.0, 5.98, 17.94], [-3.38, 4.78, 19.63], [-1.69, 3.59, 19.63], [-1.69, 2.39, 21.32], [0.0, 5.98, 21.32], [0.0, 4.78, 23.01], [-1.69, 3.59, 23.01], [-1.69, 2.39, 24.7], [-0.0, 5.98, 24.7], [0.0, 4.78, 26.37], [-1.69, 3.59, 26.39], [-1.69, 2.34, 28.06], [-0.03, 6.0, 28.02], [-0.05, 4.84, 29.65], [-1.65, 3.53, 29.73], [-3.65, 5.0, 52.83], [-4.81, 7.21, 52.09], [-1.38, 4.78, 52.02], [-0.59, 2.57, 52.67], [-0.26, 6.29, 50.49], [-4.54, 3.96, 50.56], [-1.17, 1.56, 50.48], [-3.77, 8.78, 50.32], [-0.29, 2.71, 48.44], [-1.21, 5.16, 48.32], [-4.58, 7.53, 48.33], [-3.82, 5.16, 48.3], [-3.69, 8.7, 46.35], [-1.2, 1.59, 46.26], [-4.59, 3.97, 46.27], [-0.43, 6.41, 46.18], [-3.71, 5.14, 44.27], [-4.61, 7.58, 44.18], [-1.24, 5.19, 44.18], [-0.46, 2.84, 44.09], [-0.36, 6.35, 42.19], [-4.63, 4.02, 42.1], [-1.27, 1.62, 42.1], [-3.86, 8.84, 42.01], [-0.38, 2.78, 40.1], [-1.28, 5.23, 40.01], [-4.67, 7.61, 40.02], [-3.89, 5.27, 39.93], [-3.79, 8.78, 38.02], [-1.31, 1.66, 37.93], [-4.7, 4.05, 37.93], [-0.53, 6.48, 37.85], [-3.86, 5.19, 35.92], [-4.62, 7.67, 35.83], [-1.42, 5.19, 35.91], [-0.48, 2.91, 35.77], [-0.44, 6.49, 34.07], [-4.65, 4.15, 33.63], [-1.44, 1.58, 33.92], [2.83, 4.09, 33.61], [-0.75, 2.95, 32.05], [-0.8, 5.79, 31.64], [1.73, 2.69, 31.85], [-3.5, 5.57, 31.72]], "relaxed_positions_A": [[-1.69, 6.9, 8.17], [-3.38, 5.9, 7.65], [-3.38, 9.56, 9.47], [-5.07, 3.61, 9.49], [-1.69, 7.16, 11.19], [-3.38, 5.97, 11.17], [-3.38, 4.78, 12.87], [-1.69, 8.37, 12.87], [-1.69, 7.17, 14.56], [-3.38, 5.98, 14.56], [-3.38, 4.78, 16.25], [-5.07, 3.59, 16.25], [-1.69, 7.17, 17.94], [-3.38, 5.98, 17.94], [-3.38, 9.56, 19.63], [-5.07, 3.59, 19.63], [-1.69, 7.17, 21.32], [-3.38, 5.98, 21.32], [-3.38, 4.78, 23.01], [-5.07, 3.59, 23.01], [-1.69, 7.17, 24.7], [-3.38, 5.98, 24.7], [-3.39, 4.78, 26.41], [-1.7, 8.36, 26.39], [-1.73, 7.16, 28.06], [-3.38, 5.94, 28.14], [-3.45, 4.68, 29.84], [-1.71, 8.23, 29.87], [-5.07, 6.9, 8.17], [-0.0, 1.12, 7.65], [-0.0, 4.78, 9.47], [1.69, 3.61, 9.49], [-5.07, 7.16, 11.19], [0.0, 1.19, 11.17], [0.0, 0.0, 12.87], [1.69, 3.59, 12.87], [1.69, 2.39, 14.56], [0.0, 1.2, 14.56], [0.0, 0.0, 16.25], [1.69, 3.59, 16.25], [-5.07, 7.17, 17.94], [0.0, 1.2, 17.94], [0.0, 4.78, 19.63], [1.69, 3.59, 19.63], [1.69, 2.39, 21.32], [0.0, 1.2, 21.32], [0.0, 0.0, 23.01], [1.69, 3.59, 23.01], [-5.07, 7.17, 24.7], [0.0, 1.2, 24.7], [-6.75, 4.77, 26.36], [1.7, 3.59, 26.39], [-5.04, 7.18, 28.08], [0.03, 1.24, 28.06], [-3.31, 9.34, 29.41], [1.68, 3.72, 29.72], [-1.69, 2.12, 8.17], [-0.0, 5.9, 7.65], [-3.38, 4.78, 9.47], [-1.69, 3.61, 9.49], [-1.69, 2.38, 11.19], [0.0, 5.97, 11.17], [0.0, 4.78, 12.87], [-1.69, 3.59, 12.87], [-1.69, 2.39, 14.56], [0.0, 5.98, 14.56], [0.0, 4.78, 16.25], [-1.69, 3.59, 16.25], [-1.69, 2.39, 17.94], [0.0, 5.98, 17.94], [-3.38, 4.78, 19.63], [-1.69, 3.59, 19.63], [-1.69, 2.39, 21.32], [0.0, 5.98, 21.32], [0.0, 4.78, 23.01], [-1.69, 3.59, 23.01], [-1.69, 2.39, 24.7], [0.0, 5.98, 24.7], [-0.0, 4.78, 26.37], [-1.69, 3.59, 26.39], [-1.69, 2.35, 28.06], [-0.03, 6.0, 28.03], [-0.05, 4.85, 29.67], [-1.65, 3.54, 29.74], [-3.65, 4.99, 52.85], [-4.82, 7.2, 52.1], [-1.38, 4.77, 52.04], [-0.59, 2.56, 52.68], [-0.26, 6.28, 50.5], [-4.54, 3.96, 50.57], [-1.17, 1.56, 50.49], [-3.78, 8.77, 50.34], [-0.3, 2.7, 48.45], [-1.22, 5.15, 48.33], [-4.58, 7.52, 48.34], [-3.83, 5.16, 48.31], [-3.69, 8.69, 46.37], [-1.21, 1.58, 46.28], [-4.6, 3.96, 46.28], [-0.43, 6.4, 46.19], [-3.72, 5.13, 44.28], [-4.61, 7.57, 44.19], [-1.24, 5.18, 44.2], [-0.46, 2.83, 44.11], [-0.36, 6.34, 42.2], [-4.64, 4.01, 42.11], [-1.27, 1.61, 42.11], [-3.86, 8.83, 42.03], [-0.39, 2.77, 40.12], [-1.28, 5.22, 40.03], [-4.67, 7.6, 40.03], [-3.89, 5.26, 39.94], [-3.79, 8.77, 38.03], [-1.31, 1.65, 37.94], [-4.7, 4.04, 37.95], [-0.54, 6.47, 37.86], [-3.87, 5.17, 35.92], [-4.62, 7.66, 35.84], [-1.42, 5.19, 35.92], [-0.48, 2.91, 35.79], [-0.45, 6.49, 34.09], [-4.64, 4.15, 33.6], [-1.44, 1.56, 33.96], [2.83, 4.08, 33.63], [-0.76, 2.93, 32.06], [-0.73, 5.77, 31.66], [1.72, 2.67, 31.88], [-3.46, 5.59, 31.72]], "largest_force_eV_per_A": 0.035}, "run_times": ["structure search with the learned potential PET-MAD and D3 (128 atoms): 384 s on 16 vCPUs (AMD EPYC).", "r²SCAN+rVV10 potentials and edges of a bulk crystal in our DFT code, 2 runs (2 to 4 atoms): 4 to 6 s each on 16 vCPUs (AMD EPYC).", "HSE06 band edges of a bulk crystal in our DFT code, 2 runs (2 to 4 atoms): 7 to 8 s each on 16 vCPUs (AMD EPYC, Intel Xeon).", "r²SCAN+rVV10 relaxation of a slab in our DFT code, 3 runs (44 to 128 atoms): 46 to 190 s each on 16 vCPUs (AMD EPYC).", "r²SCAN+rVV10 single point of a slab in our DFT code, 3 runs (44 to 128 atoms): 40 to 192 s each on 16 vCPUs (AMD EPYC)."]}